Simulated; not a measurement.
{"series": "Ordered monolayers: R = biphenyl-4-yl; bare anatase TiO₂(101); 3.45 molecules per nm²", "what_changes": "the head", "about": "These values are gathered from the members' own records, and the series may have further members that aren't given here. A pair of members is compared in the methods that have both. The methods disagree on it if two put it in opposite orders, each by more than any stated margin, and it's otherwise too close to tell if one is within that margin. Signs are counted likewise. A percentage is null where the mean size is within the margin. Agreement between methods doesn't show that they're right.", "quantities": [{"quantity": "the energy of the equation, per molecule, in eV", "methods_and_checks": ["Plane-wave PAW DFT in VASP 6.6.1, at 0 K with no vibrations. rev-vdW-DF2 relaxed the structures, and r²SCAN+rVV10, optB88-vdW and BEEF-vdW are single points on those. These calculations missed our marks against measured monolayers, as their changes of work function are off by 69 to 87%, mostly too negative, and their energies are unchecked. A second, harder search of 55 random layers found a packing over 0.1 eV lower for 3 of them, by up to 0.3 eV (16%). It moved their changes of work function, which depend strongly on the packing, by about 0.14 eV (12%) on average, and by up to 1.6 eV."], "members": [{"member": "R–COOH → RCOO* + H*", "note": "Protons moved as it relaxed. In each cell the molecules have given 1 to the face, where by the equation they give 2. The values are of the relaxed structure.", "rev-vdW-DF2": -1.87, "r²SCAN+rVV10": -2.01, "optB88-vdW": -2.24, "BEEF-vdW": -1.46}, {"member": "R–PO(OH)₂ → RPO₃H* + H*", "rev-vdW-DF2": -2.77, "r²SCAN+rVV10": -3.03, "optB88-vdW": -3.19, "BEEF-vdW": -2.18}, {"member": "R–SH → RS* + H*", "note": "Protons moved as it relaxed. In each cell the molecules have given 1 to the face, where by the equation they give 2. The values are of the relaxed structure.", "rev-vdW-DF2": -1.27, "r²SCAN+rVV10": -1.42, "optB88-vdW": -1.61, "BEEF-vdW": -0.81}], "agreement": {"margin": 0.1, "all methods": {"on_each_member's_sign": {"agree": 3, "disagree": 0}, "on_each_pair's_order": {"agree": 3, "disagree": 0}}, "r²SCAN+rVV10 against rev-vdW-DF2": {"on_each_member's_sign": {"agree": 3, "disagree": 0}, "on_each_pair's_order": {"agree": 3, "disagree": 0}, "mean_difference": -0.183, "mean_absolute_difference_as_percent_of_the_mean_size": 9.3, "mean_absolute_difference_in_changes_between_members_as_percent_of_their_mean_size": 8.0}, "optB88-vdW against rev-vdW-DF2": {"on_each_member's_sign": {"agree": 3, "disagree": 0}, "on_each_pair's_order": {"agree": 3, "disagree": 0}, "mean_difference": -0.377, "mean_absolute_difference_as_percent_of_the_mean_size": 19.1, "mean_absolute_difference_in_changes_between_members_as_percent_of_their_mean_size": 5.3}, "BEEF-vdW against rev-vdW-DF2": {"on_each_member's_sign": {"agree": 3, "disagree": 0}, "on_each_pair's_order": {"agree": 3, "disagree": 0}, "mean_difference": 0.487, "mean_absolute_difference_as_percent_of_the_mean_size": 24.7, "mean_absolute_difference_in_changes_between_members_as_percent_of_their_mean_size": 12.0}}}, {"quantity": "the change of work function, in eV", "methods_and_checks": ["Plane-wave PAW DFT in VASP 6.6.1, at 0 K with no vibrations. rev-vdW-DF2 relaxed the structures, and r²SCAN+rVV10, optB88-vdW and BEEF-vdW are single points on those. These calculations missed our marks against measured monolayers, as their changes of work function are off by 69 to 87%, mostly too negative, and their energies are unchecked. A second, harder search of 55 random layers found a packing over 0.1 eV lower for 3 of them, by up to 0.3 eV (16%). It moved their changes of work function, which depend strongly on the packing, by about 0.14 eV (12%) on average, and by up to 1.6 eV."], "members": [{"member": "R–COOH → RCOO* + H*", "note": "Protons moved as it relaxed. In each cell the molecules have given 1 to the face, where by the equation they give 2. The values are of the relaxed structure.", "rev-vdW-DF2": -1.81, "r²SCAN+rVV10": -1.81, "optB88-vdW": -1.82, "BEEF-vdW": -1.76}, {"member": "R–PO(OH)₂ → RPO₃H* + H*", "rev-vdW-DF2": -1.62, "r²SCAN+rVV10": -1.6, "optB88-vdW": -1.62, "BEEF-vdW": -1.54}, {"member": "R–SH → RS* + H*", "note": "Protons moved as it relaxed. In each cell the molecules have given 1 to the face, where by the equation they give 2. The values are of the relaxed structure.", "rev-vdW-DF2": -0.91, "r²SCAN+rVV10": -0.84, "optB88-vdW": -0.92, "BEEF-vdW": -0.85}], "agreement": {"margin": 0.3, "all methods": {"on_each_member's_sign": {"agree": 3, "disagree": 0}, "on_each_pair's_order": {"agree": 2, "disagree": 0, "too_close_to_tell": 1}}, "r²SCAN+rVV10 against rev-vdW-DF2": {"on_each_member's_sign": {"agree": 3, "disagree": 0}, "on_each_pair's_order": {"agree": 2, "disagree": 0, "too_close_to_tell": 1}, "mean_difference": 0.03, "mean_absolute_difference_as_percent_of_the_mean_size": 2.1, "mean_absolute_difference_in_changes_between_members_as_percent_of_their_mean_size": 7.8}, "optB88-vdW against rev-vdW-DF2": {"on_each_member's_sign": {"agree": 3, "disagree": 0}, "on_each_pair's_order": {"agree": 2, "disagree": 0, "too_close_to_tell": 1}, "mean_difference": -0.00667, "mean_absolute_difference_as_percent_of_the_mean_size": 0.5, "mean_absolute_difference_in_changes_between_members_as_percent_of_their_mean_size": 1.1}, "BEEF-vdW against rev-vdW-DF2": {"on_each_member's_sign": {"agree": 3, "disagree": 0}, "on_each_pair's_order": {"agree": 2, "disagree": 0, "too_close_to_tell": 1}, "mean_difference": 0.0633, "mean_absolute_difference_as_percent_of_the_mean_size": 4.4, "mean_absolute_difference_in_changes_between_members_as_percent_of_their_mean_size": 3.3}}}]}